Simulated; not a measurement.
{"subject": "Diffusion of N as an interstitial along the (114)[1-10] symmetric tilt boundary of WSi2 (C11b)", "series": ["Interstitials diffusing along the (114)[1-10] symmetric tilt boundary of WSi2 (C11b), in which the moving element changes", "Diffusion of N as an interstitial along grain boundaries of WSi2 (C11b), in which the boundary changes"], "method": "Plane-wave PAW r²SCAN, at a cutoff of 510 eV, with no spin–orbit coupling, zero-point energy, tunnelling or entropy. The periodic cell has 144 sites and one defect, 9.1 Å from its images. Its size is fixed, as are the atoms at its second boundary, 12.0 Å away. The perfect crystal's cell has 81 sites, and meshes that are about as dense. The perfect crystal's lowest form was also relaxed in r²SCAN in a cell of 432 sites. That changes its lowest energy by -0.07 eV in r²SCAN, -0.06 eV in PBEsol and -0.06 eV in RPBE, and the segregation energies count from there. The perfect crystal's barriers are still the smaller cell's. A learned potential proposed the defect's forms and the hops between them, some of several atoms at once, within about 4.5 Å of the boundary. An optimiser of ours then relaxed on r²SCAN's forces the forms that might be lowest, and the forms and saddles of the lowest routes, aiming at 0.03 eV/Å, on 4 k-points and with a Gaussian smearing of 0.25 eV. Those runs had no spin. Hops in which atoms pass from site to site in a ring round the cell, or that take an antisite about half its width from the rest of the defect, were left out. Each relaxed hop was traced from end to end, in steps that move no atom by more than about 1 Å, so a short one may have no points but its ends and its top. No frequencies were calculated. Each energy is a single point on 29 k-points, with a search for lower electronic states, extrapolated from a smearing of 0.15 eV. There the program solves a few k-points and interpolates to the rest, and the search's trials take a coarser mesh. The other methods are such single points on r²SCAN's deciding structures, on 29 k-points, scaled to their own volume of WSi2: PBEsol (480 eV, lengths × 0.9988) and RPBE (480 eV, lengths × 1.011). Lengths, charges and moments are r²SCAN's. A route is a chain of hops that carries N on without end, at least partly along the named direction, and its migration barrier is its highest point over that defect's lowest form. Each migration barrier counts from the lowest state in its own cell, so where the boundary binds the mover it can have a higher one than the crystal and still carry more.", "known_errors": "In random cases without a gap, a second search, twice as hard and on another potential, changed the easiest direction's value by 0.03 eV on average (2% of the mean value), and by over 0.1 eV in 4 of 32, and the other direction's by 0.02 eV on average (1% of the mean value), and by over 0.1 eV in 3 of 32. In tests, mostly of metals' grain boundaries, a new search in a cell of about twice the area changed the easiest direction's value by 0.15 eV on average (8% of the mean value), and by over 0.1 eV in 7 of 12, and the other direction's by 0.13 eV on average (6% of the mean value), and by over 0.1 eV in 3 of 11. One ordered boundary or interface at 0 K isn't a real one, which is more disordered and has many routes. In MoSi2 and WSi2 a defect's energy can converge slowly with the cell's size. So a weak binding's sign may differ at a lower coverage. ", "lab_check": "Too few measurements could be compared to pass or fail our migration barriers in conducting compounds. The mean error of r²SCAN was 1.56 eV for 3 loosely measured activation energies of guests in films of TiN (205% of their size, with all of ours too high). Such measurements disagree widely, and a film may have open gaps between its grains.", "clean_boundary": {"method": "r²SCAN", "crystal": "C11b", "disorientation_deg": 81.48, "energy_J_m2": 2.038, "excess_volume_A": 0.17, "work_of_separation_J_m2": 3.56, "roomiest_hole_radius_A": 2.04, "roomiest_hole_radius_in_the_bulk_A": 1.74, "repeat_in_coincidence_cells": 1, "found_by": "A search of 1,028 trials on interatomic potentials, ranked by the learned PET-MAD, varied the grains' slide, the boundary's number of atoms and its repeat, at the crystal's composition. r²SCAN relaxed the lowest candidates, and this is the lowest of those that ended soundly, or the simplest that ties with it. Another form lies within 3% of its energy."}, "in_the_perfect_crystal": [{"defect": "N as an interstitial", "searched": {"PET-MAD": {"starts": 34, "forms": 4, "paths": 74}, "r²SCAN": {"forms": 3, "paths": 3}}, "forms": [{"form": "A", "N": {"neighbours_A": {"Si": [1.76, 1.76], "W": [2.04, 2.04]}, "next_atom_beyond_those_A": 2.51, "Voronoi_volume_A3": 8.5, "Bader_charge_e": -2.2}, "over_the_lowest_form_eV": {"r²SCAN": 0.0}}, {"form": "B", "N": {"neighbours_A": {"Si": [1.72, 1.72], "W": [1.98]}, "next_atom_beyond_those_A": 2.37, "Voronoi_volume_A3": 9.6, "Bader_charge_e": -2.15}, "over_the_lowest_form_eV": {"r²SCAN": 0.58}}, {"form": "C", "N": {"neighbours_A": {"Si": [1.73, 1.73], "W": [2.02, 2.03]}, "next_atom_beyond_those_A": 2.78, "Voronoi_volume_A3": 9.3, "Bader_charge_e": -2.15}, "over_the_lowest_form_eV": {"r²SCAN": 0.6}}], "main_hops": [{"hop": 1, "between_forms": ["B", "C"], "atoms_that_move_A": [["N", 0.56]], "N_at_the_top": {"neighbours_A": {"Si": [1.72, 1.72], "W": [1.98, 2.17]}, "next_atom_beyond_those_A": 2.71, "Voronoi_volume_A3": 9.6, "Bader_charge_e": -2.14}, "top_over_its_two_ends_eV": {"r²SCAN": [0.06, 0.04]}, "top_over_the_lowest_form_eV": {"r²SCAN": 0.64}}, {"hop": 2, "between_forms": ["B", "B"], "atoms_that_move_A": [["N", 0.85]], "N_at_the_top": {"neighbours_A": {"Si": [1.72, 1.72], "W": [1.98, 2.18]}, "next_atom_beyond_those_A": 2.69, "Voronoi_volume_A3": 9.6, "Bader_charge_e": -2.14}, "top_over_its_two_ends_eV": {"r²SCAN": [0.06, 0.06]}, "top_over_the_lowest_form_eV": {"r²SCAN": 0.64}}, {"hop": 3, "between_forms": ["C", "A"], "atoms_that_move_A": [["N", 1.19]], "N_at_the_top": {"neighbours_A": {"Si": [1.74, 1.96], "W": [1.97, 1.97]}, "next_atom_beyond_those_A": 2.37, "Voronoi_volume_A3": 8.9, "Bader_charge_e": -2.04}, "top_over_its_two_ends_eV": {"r²SCAN": [0.28, 0.89]}, "top_over_the_lowest_form_eV": {"r²SCAN": 0.89}}], "lowest_route_in_any_direction": {"hops_in_a_repeat": 5, "repeat_A": 3.21, "highest_hop": 3, "migration_barrier_eV": {"r²SCAN": 0.89, "PBEsol": 0.86, "RPBE": 0.81}}}], "at_the_boundary": [{"defect": "N as an interstitial", "searched": {"PET-MAD": {"starts": 169, "forms": 69, "paths": 573}, "r²SCAN": {"forms": 9, "paths": 7, "further_tops_looked_at": 9}}, "forms": [{"form": "A", "N": {"height_A": 0.25, "neighbours_A": {"Si": [1.81, 1.85, 1.92]}, "next_atom_beyond_those_A": 2.24, "Voronoi_volume_A3": 9.6, "Bader_charge_e": -2.2}, "over_the_lowest_form_eV": {"r²SCAN": 0.0}}, {"form": "B", "N": {"height_A": 0.5, "neighbours_A": {"Si": [1.76, 1.77, 1.8, 1.8]}, "next_atom_beyond_those_A": 2.96, "Voronoi_volume_A3": 9.4, "Bader_charge_e": -2.58}, "over_the_lowest_form_eV": {"r²SCAN": 0.11}}, {"form": "C", "N": {"height_A": 0.76, "neighbours_A": {"Si": [1.73, 1.76, 1.83], "W": [2.07]}, "next_atom_beyond_those_A": 2.78, "Voronoi_volume_A3": 9.8, "Bader_charge_e": -2.33}, "over_the_lowest_form_eV": {"r²SCAN": 0.28}}, {"form": "D", "N": {"height_A": 0.5, "neighbours_A": {"Si": [1.79, 1.79]}, "next_atom_beyond_those_A": 2.08, "Voronoi_volume_A3": 10.6, "Bader_charge_e": -2.04}, "atoms_between_sites": ["N", "Si"], "host_atoms_well_off_their_sites": 1, "over_the_lowest_form_eV": {"r²SCAN": 0.77}}, {"form": "E", "N": {"height_A": 0.58, "neighbours_A": {"Si": [1.71, 1.77, 1.89], "W": [2.2]}, "next_atom_beyond_those_A": 2.6, "Voronoi_volume_A3": 9.1, "Bader_charge_e": -2.35}, "over_the_lowest_form_eV": {"r²SCAN": 0.81}}, {"form": "F", "N": {"height_A": 0.52, "neighbours_A": {"Si": [1.82, 1.88], "W": [2.01, 2.25, 2.26]}, "next_atom_beyond_those_A": 2.78, "Voronoi_volume_A3": 10.1, "Bader_charge_e": -2.05}, "over_the_lowest_form_eV": {"r²SCAN": 0.97}}], "main_hops": [{"hop": 1, "between_forms": ["B", "E"], "atoms_that_move_A": [["N", 0.89]], "N_at_the_top": {"height_A": 0.52, "neighbours_A": {"Si": [1.73, 1.77, 1.81]}, "next_atom_beyond_those_A": 2.31, "Voronoi_volume_A3": 9.6, "Bader_charge_e": -2.35}, "top_over_its_two_ends_eV": {"r²SCAN": [1.03, 0.33]}, "top_over_the_lowest_form_eV": {"r²SCAN": 1.14}}, {"hop": 2, "between_forms": ["E", "C"], "atoms_that_move_A": [["N", 1.98]], "N_at_the_top": {"height_A": 0.23, "neighbours_A": {"Si": [1.74, 1.76, 1.94], "W": [2.07]}, "next_atom_beyond_those_A": 2.52, "Voronoi_volume_A3": 9.4, "Bader_charge_e": -2.32}, "top_over_its_two_ends_eV": {"r²SCAN": [0.61, 1.14]}, "top_over_the_lowest_form_eV": {"r²SCAN": 1.42}}, {"hop": 3, "between_forms": ["C", "F"], "atoms_that_move_A": [["N", 2.65]], "N_at_the_top": {"height_A": 0.19, "neighbours_A": {"W": [1.96, 1.96, 2.06], "Si": [2.29, 2.44, 2.45, 2.45]}, "next_atom_beyond_those_A": 2.71, "Voronoi_volume_A3": 9.8, "Bader_charge_e": -1.43}, "top_over_its_two_ends_eV": {"r²SCAN": [1.4, 0.71]}, "top_over_the_lowest_form_eV": {"r²SCAN": 1.69}}, {"hop": 4, "between_forms": ["A", "D"], "atoms_that_move_A": [["N", 1.9]], "N_at_the_top": {"height_A": 0.05, "neighbours_A": {"Si": [1.71, 1.74]}, "next_atom_beyond_those_A": 2.16, "Voronoi_volume_A3": 10.9, "Bader_charge_e": -1.98}, "top_over_its_two_ends_eV": {"r²SCAN": [1.75, 0.98]}, "top_over_the_lowest_form_eV": {"r²SCAN": 1.75}}], "lowest_route_along_[1-10]": {"hops_in_a_repeat": 6, "repeat_A": {"[1-10]": 2.27, "[22-1]": 5.99}, "highest_hop": 4, "migration_barrier_eV": {"r²SCAN": 1.75, "PBEsol": 1.66, "RPBE": 1.49}}, "lowest_route_along_[22-1]": {"hops_in_a_repeat": 6, "repeat_A": {"[1-10]": 2.27, "[22-1]": 5.99}, "highest_hop": 4, "migration_barrier_eV": {"r²SCAN": 1.75, "PBEsol": 1.66, "RPBE": 1.49}}}], "result": {"in the perfect crystal": {"migration_barrier_eV": {"r²SCAN": 0.89, "PBEsol": 0.86, "RPBE": 0.81}}, "along [1-10]": {"migration_barrier_eV": {"r²SCAN": 1.75, "PBEsol": 1.66, "RPBE": 1.49}}, "along [22-1]": {"migration_barrier_eV": {"r²SCAN": 1.75, "PBEsol": 1.66, "RPBE": 1.49}}, "segregation_energy_eV_negative_if_bound": {"r²SCAN": -2.56, "PBEsol": -2.24, "RPBE": -2.1}, "easiest_top_over_the_lowest_state_in_the_perfect_crystal_eV": {"r²SCAN": -0.81, "PBEsol": -0.58, "RPBE": -0.61}, "easiest_direction_less_the_perfect_crystal_eV": {"r²SCAN": 0.86, "PBEsol": 0.8, "RPBE": 0.68}, "agreement": "The methods agree on the sign. In r²SCAN, PBEsol and RPBE the migration barrier is higher along the boundary. They span 0.18 eV, or 21% of the largest.", "with_the_segregation_energy_counted": {"about": "That difference plus the segregation energy is the change in the activation energy of the flux that this defect carries, while it's dilute and in equilibrium with the perfect crystal. A strongly bound one soon fills its sites, and then gains less. Another defect may carry more.", "easiest_direction_less_the_perfect_crystal_eV": {"r²SCAN": -1.7, "PBEsol": -1.44, "RPBE": -1.42}, "agreement": "The methods agree on the sign. In r²SCAN, PBEsol and RPBE that flux has a lower activation energy along the boundary. They span 0.28 eV, or 16% of the largest."}, "log10_rates": {"about": "The common logarithm of (kT/h) exp(−E/kT), per second, with that migration barrier as E. The prefactor is assumed, and entropies and correlation are left out, so it may be off by a few powers of ten. It's for a defect that is already there.", "at_100_C": {"easiest direction": {"r²SCAN": -10.7, "PBEsol": -9.5, "RPBE": -7.2, "spread": 3.5}, "perfect crystal": {"r²SCAN": 0.9, "PBEsol": 1.3, "RPBE": 2.0, "spread": 1.1}}, "at_400_C": {"easiest direction": {"r²SCAN": 0.0, "PBEsol": 0.7, "RPBE": 2.0, "spread": 2.0}, "perfect crystal": {"r²SCAN": 6.5, "PBEsol": 6.7, "RPBE": 7.1, "spread": 0.6}}}}, "structures": {"of": "N as an interstitial, at the boundary, relaxed in r²SCAN", "cell_A": [[6.8128, -5.9878, 0.0], [6.8128, 5.9878, 0.0], [0.0, 0.0, 24.0096]], "boundary_at_z_A": 12.0, "symbols": "Si W Si Si Si Si W Si Si W Si Si Si Si W Si Si W Si Si Si Si W Si W Si Si W Si Si W Si Si W Si Si W Si Si W Si Si W Si Si W Si Si W Si Si W Si Si W Si Si W Si Si W Si Si W W Si Si W Si Si W Si Si W Si Si W Si Si W Si Si W Si Si W Si Si W Si Si W Si Si W Si Si W Si Si W Si Si W W Si Si W Si Si W Si Si W Si Si W Si Si W Si Si W Si Si W Si Si W Si Si W Si Si W Si Si W Si Si W Si Si W N", "lowest_form_A": [[0.85, 2.56, 0.21], [0.14, 4.98, 0.59], [2.73, 1.5, 1.09], [2.54, 4.21, 1.71], [1.9, 0.11, 22.13], [-0.33, 3.46, 22.42], [4.12, 0.9, 22.95], [2.28, 4.47, 23.36], [5.39, 2.56, 0.21], [4.68, 4.98, 0.59], [7.27, 1.5, 1.09], [7.08, 4.21, 1.71], [6.44, 0.11, 22.13], [4.22, 3.46, 22.42], [8.66, 0.9, 22.95], [6.82, 4.47, 23.36], [9.93, 2.56, 0.21], [9.22, 4.98, 0.59], [11.82, 1.5, 1.09], [11.62, 4.21, 1.71], [10.98, 0.11, 22.13], [8.76, 3.46, 22.42], [13.2, 0.9, 22.95], [11.36, 4.47, 23.36], [0.39, 0.75, 2.12], [0.29, 3.3, 2.59], [0.35, 5.89, 3.07], [2.6, 2.47, 3.57], [2.61, 5.05, 4.1], [0.33, 1.62, 4.54], [0.34, 4.18, 5.06], [2.61, 0.76, 5.56], [2.6, 3.34, 6.04], [-1.94, 5.9, 6.52], [0.33, 2.49, 7.05], [0.33, 5.06, 7.53], [2.62, 1.64, 8.02], [2.58, 4.24, 8.52], [0.36, 0.76, 8.97], [0.29, 3.33, 9.48], [0.4, 5.84, 10.1], [2.59, 2.57, 10.41], [-1.82, 5.12, 10.9], [-0.03, 1.42, 11.32], [1.38, 3.42, 12.19], [2.09, 1.03, 12.61], [-0.44, 4.5, 13.1], [-0.29, 1.79, 13.69], [1.89, 5.21, 14.14], [1.97, 2.68, 14.61], [1.94, 0.14, 15.13], [-0.33, 3.52, 15.59], [-0.34, 0.95, 16.11], [1.94, 4.36, 16.57], [1.93, 1.81, 17.08], [-0.34, 5.23, 17.58], [-0.34, 2.65, 18.06], [4.2, 0.08, 18.55], [1.93, 3.5, 19.08], [1.93, 0.92, 19.55], [-0.34, 4.36, 20.04], [-0.33, 1.76, 20.53], [1.91, 5.22, 20.99], [1.96, 2.64, 21.5], [4.93, 0.75, 2.11], [4.83, 3.31, 2.59], [4.89, 5.89, 3.07], [7.14, 2.46, 3.56], [7.15, 5.05, 4.09], [4.87, 1.62, 4.54], [4.88, 4.19, 5.06], [7.15, 0.75, 5.54], [7.15, 3.33, 6.02], [2.61, 5.91, 6.53], [4.87, 2.5, 7.04], [4.87, 5.08, 7.54], [7.16, 1.62, 7.99], [7.13, 4.21, 8.49], [4.9, 0.78, 8.94], [4.84, 3.36, 9.48], [4.92, 5.87, 10.17], [7.0, 2.42, 10.34], [2.68, 5.11, 10.96], [4.53, 1.54, 11.35], [5.94, 3.43, 12.2], [6.65, 1.01, 12.6], [4.09, 4.5, 13.1], [4.25, 1.77, 13.72], [6.46, 5.24, 14.1], [6.52, 2.69, 14.59], [6.48, 0.1, 15.1], [4.22, 3.53, 15.57], [4.21, 0.95, 16.12], [6.48, 4.37, 16.55], [6.48, 1.8, 17.07], [4.21, 5.22, 17.58], [4.2, 2.65, 18.06], [8.74, 0.08, 18.55], [6.47, 3.5, 19.07], [6.48, 0.92, 19.55], [4.2, 4.36, 20.04], [4.21, 1.76, 20.53], [6.45, 5.22, 20.99], [6.51, 2.64, 21.5], [9.47, 0.75, 2.12], [9.38, 3.3, 2.59], [9.43, 5.89, 3.07], [11.68, 2.46, 3.57], [11.69, 5.05, 4.09], [9.41, 1.62, 4.54], [9.42, 4.19, 5.06], [11.69, 0.76, 5.56], [11.7, 3.33, 6.03], [7.15, 5.91, 6.54], [9.42, 2.46, 7.01], [9.42, 5.07, 7.52], [11.67, 1.64, 8.03], [11.68, 4.22, 8.5], [9.44, 0.8, 9.02], [9.36, 3.4, 9.55], [9.51, 5.97, 10.09], [11.65, 2.54, 10.42], [7.36, 4.99, 10.91], [8.99, 1.64, 11.45], [10.74, 3.51, 12.35], [11.13, 1.05, 12.64], [8.69, 4.58, 13.21], [8.8, 1.68, 13.8], [11.0, 5.25, 14.16], [11.05, 2.67, 14.64], [11.02, 0.1, 15.09], [8.76, 3.52, 15.56], [8.75, 0.92, 16.14], [11.02, 4.37, 16.58], [11.01, 1.8, 17.08], [8.75, 5.23, 17.58], [8.75, 2.65, 18.06], [13.29, 0.08, 18.54], [11.02, 3.49, 19.08], [11.02, 0.92, 19.56], [8.74, 4.36, 20.03], [8.76, 1.76, 20.53], [10.99, 5.22, 20.99], [11.05, 2.64, 21.5], [9.0, 3.53, 11.76]], "top_of_the_easiest_route_A": [[0.85, 2.56, 0.21], [0.14, 4.98, 0.59], [2.73, 1.5, 1.09], [2.54, 4.21, 1.71], [1.9, 0.11, 22.13], [-0.33, 3.46, 22.42], [4.12, 0.9, 22.95], [2.28, 4.47, 23.36], [5.39, 2.56, 0.21], [4.68, 4.98, 0.59], [7.27, 1.5, 1.09], [7.08, 4.21, 1.71], [6.44, 0.11, 22.13], [4.22, 3.46, 22.42], [8.66, 0.9, 22.95], [6.82, 4.47, 23.36], [9.93, 2.56, 0.21], [9.22, 4.98, 0.59], [11.82, 1.5, 1.09], [11.62, 4.21, 1.71], [10.98, 0.11, 22.13], [8.76, 3.46, 22.42], [13.2, 0.9, 22.95], [11.36, 4.47, 23.36], [0.38, 0.75, 2.11], [0.28, 3.31, 2.59], [0.33, 5.89, 3.07], [2.58, 2.47, 3.56], [2.59, 5.06, 4.09], [0.31, 1.62, 4.54], [0.32, 4.19, 5.05], [2.58, 0.77, 5.55], [2.58, 3.34, 6.03], [-1.96, 5.91, 6.52], [0.3, 2.5, 7.04], [0.3, 5.08, 7.52], [2.56, 1.64, 8.01], [2.56, 4.23, 8.51], [0.29, 0.78, 8.95], [0.26, 3.37, 9.46], [0.32, 5.88, 10.11], [2.55, 2.56, 10.4], [-2.01, 5.04, 10.86], [0.05, 1.59, 11.29], [1.46, 3.44, 12.28], [2.08, 1.08, 12.64], [-0.36, 4.52, 13.16], [-0.2, 1.76, 13.73], [1.94, 5.24, 14.16], [2.02, 2.68, 14.64], [1.96, 0.09, 15.08], [-0.29, 3.51, 15.62], [-0.3, 0.92, 16.12], [1.98, 4.36, 16.59], [1.96, 1.79, 17.09], [-0.31, 5.22, 17.59], [-0.31, 2.64, 18.07], [4.22, 0.07, 18.55], [1.95, 3.49, 19.08], [1.95, 0.92, 19.56], [-0.33, 4.35, 20.04], [-0.32, 1.76, 20.53], [1.92, 5.22, 20.99], [1.97, 2.64, 21.5], [4.92, 0.75, 2.11], [4.82, 3.31, 2.59], [4.87, 5.89, 3.07], [7.12, 2.47, 3.56], [7.13, 5.05, 4.09], [4.85, 1.62, 4.54], [4.86, 4.18, 5.05], [7.12, 0.76, 5.55], [7.12, 3.34, 6.03], [2.58, 5.92, 6.52], [4.84, 2.5, 7.05], [4.84, 5.06, 7.52], [7.12, 1.64, 8.02], [7.09, 4.23, 8.51], [4.85, 0.78, 8.96], [4.81, 3.34, 9.48], [4.84, 5.85, 10.06], [7.13, 2.53, 10.42], [2.63, 5.11, 10.94], [4.5, 1.49, 11.34], [5.94, 3.38, 12.22], [6.68, 0.97, 12.58], [4.08, 4.41, 13.1], [4.27, 1.75, 13.72], [6.46, 5.22, 14.13], [6.55, 2.67, 14.59], [6.51, 0.1, 15.12], [4.25, 3.51, 15.6], [4.24, 0.94, 16.12], [6.52, 4.35, 16.56], [6.51, 1.8, 17.07], [4.23, 5.22, 17.58], [4.23, 2.64, 18.06], [8.77, 0.08, 18.55], [6.49, 3.49, 19.07], [6.49, 0.92, 19.56], [4.21, 4.35, 20.04], [4.22, 1.76, 20.53], [6.46, 5.22, 20.99], [6.51, 2.64, 21.5], [9.46, 0.75, 2.11], [9.36, 3.31, 2.59], [9.41, 5.89, 3.07], [11.66, 2.47, 3.56], [11.67, 5.06, 4.09], [9.39, 1.62, 4.54], [9.4, 4.19, 5.05], [11.66, 0.76, 5.54], [11.66, 3.34, 6.01], [7.12, 5.91, 6.52], [9.38, 2.49, 7.03], [9.38, 5.08, 7.52], [11.64, 1.63, 7.99], [11.64, 4.22, 8.47], [9.37, 0.77, 8.96], [9.35, 3.36, 9.5], [9.34, 5.94, 10.05], [11.61, 2.48, 10.33], [7.1, 5.14, 10.94], [9.17, 1.56, 11.37], [11.35, 3.26, 12.53], [11.34, 0.89, 12.55], [8.67, 4.56, 13.0], [8.83, 1.73, 13.7], [11.06, 5.22, 14.19], [11.07, 2.62, 14.74], [11.06, 0.06, 15.1], [8.8, 3.52, 15.51], [8.78, 0.93, 16.12], [11.06, 4.37, 16.59], [11.04, 1.79, 17.1], [8.77, 5.22, 17.57], [8.77, 2.64, 18.06], [13.31, 0.07, 18.54], [11.03, 3.49, 19.08], [11.03, 0.91, 19.57], [8.75, 4.36, 20.03], [8.77, 1.76, 20.53], [11.0, 5.22, 20.99], [11.06, 2.64, 21.51], [10.0, 4.13, 11.96]]}, "run_times": ["search for forms and paths on the learned potential PET-MAD (145 atoms): 3,948 s on 16 vCPUs (AMD EPYC).", "r²SCAN relaxations of forms, paths and saddles in the DFT code, 25 runs (82 to 145 atoms): 151 to 5,755 s each on 8 vCPUs (AMD EPYC, Intel Xeon).", "search for forms and paths on the learned potential PET-MAD, 12 runs (82 to 145 atoms): 3 to 1,322 s each on 8 vCPUs (AMD EPYC, Intel Xeon).", "r²SCAN single point, with a search for lower electronic states, in the DFT code, 12 runs (145 to 433 atoms): 27 to 108 s each on one H100.", "PBEsol stresses of the perfect crystal, for its lattice, in the DFT code (3 atoms): 22 s on 16 vCPUs (AMD EPYC).", "PBEsol single point, with a search for lower electronic states, in the DFT code, 5 runs (145 to 433 atoms): 19 to 39 s each on one H100.", "RPBE stresses of the perfect crystal, for its lattice, in the DFT code (3 atoms): 25 s on 16 vCPUs (AMD EPYC).", "RPBE single point, with a search for lower electronic states, in the DFT code, 5 runs (145 to 433 atoms): 19 to 43 s each on one H100.", "r²SCAN single point, with a search for lower electronic states, in the DFT code (144 atoms): 375 s on 16 vCPUs (Intel Xeon).", "PBEsol single point, with a search for lower electronic states, in the DFT code (144 atoms): 359 s on 16 vCPUs (AMD EPYC).", "RPBE single point, with a search for lower electronic states, in the DFT code (144 atoms): 199 s on 16 vCPUs (AMD EPYC).", "r²SCAN single point, with a search for lower electronic states, in the DFT code, 8 runs (81 to 82 atoms): 313 to 1,360 s each on 8 vCPUs (AMD EPYC, Intel Xeon).", "PBEsol single point, with a search for lower electronic states, in the DFT code, 4 runs (81 to 82 atoms): 125 to 681 s each on 8 vCPUs (AMD EPYC, Intel Xeon).", "RPBE single point, with a search for lower electronic states, in the DFT code, 4 runs (81 to 82 atoms): 126 to 342 s each on 8 vCPUs (AMD EPYC, Intel Xeon).", "r²SCAN relaxation (82 atoms): 91 s on 8 vCPUs (AMD EPYC).", "r²SCAN relaxation (433 atoms): 19 s on one H100."]}